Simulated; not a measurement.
{"formula": "Cs3In(SO4)3", "space_group": "R3c", "property": "orbital make-up of the electronic states", "method": {"name": "r²SCAN, with Löwdin's projections of the states", "program": "our DFT code", "known_error": "In our tests on 61 crystals, our DFT code and VASP agreed within 0.05 eV on a centre and 1 point on a share nine times in ten, but another choice of orbitals often changes a share by 10 to 60% of itself, and typically moves a centre by 0.1 eV, or by 0.3 for an early metal's d and 0.7 for a metal's p."}, "notes": ["Our DFT code projects the states on free atoms' orbitals, made orthogonal by Löwdin's method, and our own script averages over energy, so counts and shares are approximate.", "A shell's centre is the mean energy of the middle 80% of its filled states, over all its element's atoms, and its marks are the means around their 10% and 90% points. Its count includes its share of the bonds, so a formally empty shell has one too.", "What a shell has below the lowest energy that is counted, as in the 2s bands of N, O and F, is left out, so its count can be short.", "Energies are from the valence-band top, and states are counted down to −12 eV, or −17 for Cs 5p and In 5s. A shell may have gaps between its marks, so its centre is a mean and needn't be a level. Weight in a distant band can pull a mark far out, and the centre too.", "The shares of the highest filled and the lowest empty state are means over any states that are degenerate with them. Those within 0.3 eV can differ, since a flatter band nearby can outweigh that state.", "The rest of the states lies in shells that aren't named, such as most elements' outer s, or in no orbital, as between the atoms. At the lowest empty state it is so large that the named shells are a poor description. Most metals' empty p shells aren't projected on, so their neighbours' counts and shares take in part of that weight.", "The empty d shell of Cs isn't projected on, so the other atoms' shares take in part of that weight.", "These states are calculated without spin–orbit coupling, which would split Cs 5p and In 5p.", "The remaining notes are on the crystal's structure and ground state.", "The gap in r²SCAN is typically 20 to 30% too narrow, by our tests."], "caution": "The crystal's structure or ground state is in some doubt; see the notes after the results.", "structure": {"cell": {"a": 16.143, "c": 9.21}, "sites": [["Cs", "18b", 0.028, 0.4462, 0], ["In", "6a", 0, 0, 0.229], ["S", "18b", 0.17, 0.0284, 0.971], ["O", "18b", 0.0198, 0.2456, 0.9881], ["O", "18b", 0.0298, 0.1196, 0.8666], ["O", "18b", 0.1268, 0.0286, 0.1154], ["O", "18b", 0.2068, 0.4383, 0.0864]], "relaxed_in": "r²SCAN", "starting_structure": "a guess, made by putting other elements into another crystal's structure, and relaxing or resizing it with learned potentials"}, "values": {"filled_shells": {"Cs 5p": {"electrons_per_atom": 6.0, "centre_eV": -5.77, "lower_mark_eV": -6.4, "upper_mark_eV": -4.8}, "In 5s": {"electrons_per_atom": 0.5, "centre_eV": -7.19, "lower_mark_eV": -9.7, "upper_mark_eV": -2.3}, "In 5p": {"electrons_per_atom": 0.8, "centre_eV": -5.91, "lower_mark_eV": -9.0, "upper_mark_eV": -2.1}, "S 3p": {"electrons_per_atom": 1.2, "centre_eV": -5.77, "lower_mark_eV": -7.1, "upper_mark_eV": -3.6}, "O 2p": {"electrons_per_atom": 4.9, "centre_eV": -2.53, "lower_mark_eV": -6.6, "upper_mark_eV": -0.2}}, "shares_within_0.3_eV_of_the_valence_band_top_percent": {"O 2p": 98, "the rest": 2}, "shares_within_0.3_eV_of_the_conduction_band_bottom_percent": {"In 5s": 45, "O 2p": 14, "S 3p": 2, "the rest": 39}, "shares_of_the_highest_filled_state_percent": {"O 2p": 98, "the rest": 1}, "shares_of_the_lowest_empty_state_percent": {"In 5s": 37, "O 2p": 10, "S 3p": 1, "the rest": 52}}, "ground_state": {"method": "r²SCAN", "program": "our DFT code", "energy_above_hull_meV_per_atom": 0, "magnetic_order": "none"}, "notes_on_the_results": {"notes": ["The highest energy at which Cs 5p holds most of the states is −5.54 eV, with no empty range between that and the next filled states.", "The remaining notes are on the crystal's structure and ground state.", "The crystal's relaxation moved far from the starting structure."]}, "run_times": {"this_property": ["Our DFT code, r²SCAN single point with density of states (38 atoms, 4×4×4 k-mesh, 8×8×8 k-mesh for the density of states): 2.5 min on 16 vCPUs (Intel Xeon)."]}}